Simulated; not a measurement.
{"formula": "Rb2CuVTe4", "space_group": "Fddd", "property": "Bader charges", "method": {"name": "r²SCAN+rVV10, with Bader's analysis of the density", "program": "our DFT code", "known_error": "In our tests on over 100 crystals, our DFT code's and VASP's mean charges of an element differed by 0.01 e in the median, and by about 0.3 e at most, in perchlorates, where our DFT code's match a calculation with all the electrons."}, "notes": ["A Bader charge is not an oxidation state: in a salt it's usually smaller, and in an alloy it also counts how the atoms share the space.", "Our own script averages the atoms' charges, and gives any maximum of the density on a bond between two like atoms of a non-metal or metalloid to those atoms.", "The values leave out spin–orbit coupling.", "The remaining notes are on the crystal's structure and ground state.", "r²SCAN+rVV10 puts Cu's and Ag's filled d levels too high, so such a compound's gap is typically 0.6 to 1.1 eV too narrow, and can close."], "values": {"mean_charges_e": {"Rb": 0.8, "Cu": 0.19, "V": 1.16, "Te": -0.74}, "mean_basin_volumes_Å3": {"Rb": 29.3, "Cu": 16.2, "V": 12.5, "Te": 47.0}}, "structure": {"origin_choice": 2, "cell": {"a": 6.007, "b": 14.348, "c": 25.562}, "sites": [["Rb", "16g", 0.125, 0.125, 0.4435], ["Cu", "8a", 0.125, 0.125, 0.125], ["V", "8b", 0.125, 0.125, 0.625], ["Te", "32h", 0.1155, 0.2747, 0.9323]], "relaxed_in": "r²SCAN+rVV10", "starting_structure": "a guess, made by putting other elements into another crystal's structure, and relaxing or resizing it with learned potentials"}, "ground_state": {"method": "r²SCAN+rVV10", "program": "our DFT code", "energy_above_hull_meV_per_atom": 9, "magnetic_order": "none"}, "run_times": {"this_property": ["Our DFT code, r²SCAN+rVV10 single point with Bader charges (16 atoms, 80 k-points): 21 s on 16 vCPUs (Intel Xeon)."]}}